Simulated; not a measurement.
{"formula": "Li2Ba2NpS5", "space_group": "C2/m", "property": "magnetic ordering temperature, exchange couplings and magnons", "method": {"name": "r²SCAN linear response, with a classical Monte Carlo", "program": "The DFT code and UppASD 6.0.2", "known_error": "Our tests had too few crystals with such spins to give its error."}, "notes": ["These values belong to the calculated collinear order, which may well not be the real one, and another order would have others.", "The spins are turned slightly, with all the electrons free to relax, and the energy is mapped on E = −Σ J e·e over pairs of unit vectors, so a positive J favours parallel spins.", "The response is on a k-mesh of 48 points, with 212 empty bands and a smearing of 0.05 eV.", "The Curie–Weiss temperature is much rougher than an ordering temperature, and can have the wrong sign where couplings compete.", "With the same couplings, quantum spins S would have mean-field and Curie–Weiss temperatures (S + 1)/S times as large as these classical ones.", "The remaining notes are on the crystal's structure and ground state.", "A partly filled 5f shell has several states in r²SCAN, and a calculation can end in one that is up to 0.1 eV per atom above the lowest, with another gap and another ranking of the magnetic orders.", "The ground state's moments on neptunium are the spins alone, without the orbital moments that spin–orbit coupling brings. The real moments on neptunium, and their order, may be quite different, or they may vanish.", "r²SCAN puts the filled 5f levels of neptunium too high and the empty ones too low, so the real gap may be much wider than r²SCAN's.", "With spin–orbit coupling a gap in r²SCAN is usually too narrow, so it needn't be nearer the real one than the gap without.", "r²SCAN can choose the wrong magnetic order, or give one to a crystal that really has none."], "caution": "Some of these results are doubtful; see the notes after them.", "structure": {"cell": {"a": 13.719, "b": 4.169, "c": 9.755, "beta": 118.32}, "sites": [["Li", "4i", 0.4287, 0, 0.6754], ["Ba", "4i", 0.1715, 0, 0.7167], ["Np", "2a", 0, 0, 0], ["S", "2d", 0, 0.5, 0.5], ["S", "4i", 0.1538, 0, 0.2954], ["S", "4i", 0.3952, 0, 0.0648]], "relaxed_in": "r²SCAN", "starting_structure": "a guess, made by putting other elements into another crystal's structure, and relaxing or resizing it with learned potentials"}, "values": {"neel_temperature_K": null}, "ground_state": {"method": "r²SCAN", "program": "dft", "energy_above_hull_meV_per_atom": 0, "magnetic_order": "antiferromagnetic"}, "notes_on_the_results": {"notes": ["Because of the f moments of Np, none of the figures below is given as a value.", "In this calculation it is an insulator. Its spins are Np 2.99 μB, with what they induce around them. Spin–orbit coupling is left out, and the functional describes the f moments of Np badly, so what follows may be far from the truth.", "The chief couplings in meV, each with the first atom's number of such neighbours and how their spins lie: Np–Np +2.57 (2 at 4.17 Å, opposed), +0.05 (4 at 7.17 Å, half opposed), −0.15 (4 at 9.12 Å, half opposed).", "All of one atom's couplings add up to: Np −5.25 meV. In such a sum each counts as positive where it favours this order. The model fades them out between 7 and 14 Å, and each sum is of the faded ones, though the chief couplings are given whole. In the model, parallel spins lie 4.9 meV per spin below this order, with the structure held.", "Cooled in UppASD, the model ends in another collinear order, 5.4 meV per spin below this order. In that state the Np–Np pairs at 4.17 Å that are opposed in this order have a mean cosine of +1.00, and the Np–Np pairs at 9.12 Å that are parallel in this order have a mean cosine of −1.00.", "In a classical Monte Carlo (UppASD) the cooled state orders at 7.6 K, against 21 K in mean field. That state isn't the collinear order that was calculated. Couplings from small turns may not hold so far from the calculated order, so they suggest only that turning some spins would lower it. In one direction its order has next to no stiffness, since its layers or chains are hardly coupled or since couplings cancel, and a lone layer or chain of such spins never quite orders. So the Monte Carlo's figure is only an estimate: the temperature at which the order spreads across the finite sample that was simulated, or across one of its layers. Whether and where the real crystal orders would depend on its anisotropy and on quantum fluctuations, which are left out. The Curie–Weiss temperature is +18 K for these classical spins.", "In our tests this response put near neighbours' couplings up to about 4 meV too far in favour of the order that it started from. With couplings as weak as these, that can decide whether the order is stable, and raise its temperature and its magnons' energies and speeds."]}, "run_times": {"this_property": ["r²SCAN single point (20 atoms, 36 k-points, spin-polarised, light settings): 93 s on 16 vCPUs (Intel Xeon).", "r²SCAN single point with exchange couplings (20 atoms, 48 k-points, spin-polarised): 6.7 min on 32 vCPUs (Intel Xeon).", "UppASD, classical Heisenberg Monte Carlo temperature scan with the model's ground state (2 spins and 48 couplings per cell, supercells of some thousands of spins): 22 s on 16 vCPUs (Intel Xeon).", "Together these used 4.1 vCPU-hours."]}}